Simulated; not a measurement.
{"title": "Electromigration barriers: the Al vacancy in Al2La", "crystal": {"formula": "Al2La", "structure": "C15", "space group": "Fd-3m (227)", "r²SCAN conventional cell's edges in Å, and its angles": [8.134, 8.134, 8.134, 90.0, 90.0, 90.0]}, "method": "Plane-wave PAW DFT in our DFT code, in a periodic cell of 96 sites, at the perfect crystal's lattice at 0 K, with no spin–orbit coupling or zero-point energy. The learned potential PET-MAD proposed the starting structures, and gives none of the values. Structures and vibrations are r²SCAN's, without spin, with 0.25 eV of Gaussian smearing and k-points about 0.22 Å⁻¹ apart. Energies are single points on an interpolated mesh that is three times as fine, extrapolated from 0.15 eV of smearing to none, each with a search for lower electronic and magnetic states at 0.39 Å⁻¹. PBEsol and RPBE take those structures, scaled to their own volumes of the crystal. The smooth cutoff's middle is 360 eV in r²SCAN and 360 eV in the others. Each energy is corrected to zero pressure, by r²SCAN's stress and bulk modulus.", "lab_check": "This method missed its lab check. The main method differed from the measured values of 12 energies of vacancies' formation and migration by 12% on average; 5 elements' activation energies of self-diffusion by 3% on average; 5 elements' diffusion coefficients at high temperatures by a factor of 6.9 on average (all too low); 7 tracers' activation energies in compounds by 27% on average (5 too high); and 4 tracers' diffusion coefficients in compounds by a factor of 110 on average (all too low). Those are in Al, Co, Cu, Mo, MoSi2, Ni2Si, Ni3Al, NiAl, TiAl and W, and we found no firm value for Ru, Rh or Ir. Only the compounds' tracers were outside our limits. Compounds were taken as exactly stoichiometric, though a slight excess of one element can move their energies by more than these misses.", "our_tests": "In r²SCAN, in five or six crystals of high symmetry, cells of over twice the size moved 24 single defects' formation energies by 2% on average (0.13 eV at most), and 10 vacancies' barriers by 2% (0.08 eV). One of those cells' 9 searches for an interstitial missed its lowest form, by 0.2 eV. Denser k-points moved such energies by under 1% on average, and prefactors by up to threefold. A second search, on another potential, repeated 20 of 20 defects' barriers, and VASP's single points differed on 13 by under 1% on average (0.04 eV at most). A search can still miss a lower form or route. ", "about": "As this defect travels it carries 1 Al atom the other way. A migration barrier is the highest saddle of the lowest route found on which the defect advances without end, over the lowest form that has the same atoms, which needn't lie on that route. How much it carries depends on its number too, so the activation energy adds its formation energy, with atoms taken from or given to the bulk. That is an effective energy at 300 °C, with the chemical potentials that the bulk's single defects set at the exact composition. Rates are from classical harmonic transition-state theory, with the forms in equilibrium with each other, and are poor for barriers under about 0.15 eV. All methods use r²SCAN's vibrations of all the free atoms, in which any mode under 1.0 THz counts as that, but for a saddle's unstable one. Diffusion is that of a walk on the listed hops. A hop with no prefactor of its own takes that of r²SCAN's limiting one, and a form with no vibrations of its own takes the entropy of r²SCAN's lowest. The walk's count of parallel paths can be threefold off. The temperatures stand for a working chip, an accelerated test and the hottest step in making its wiring, at zero pressure. The current's force isn't calculated here. Lengths are in Å, volumes in Å³, charges in e and moments in μB. Bader charges are rough, and are left out where the program found their basins unstable.", "search": {"about": "The potential tried hops of near atoms of either element into an empty site, and of two in a chain where one alone fell back. The defect had to stay within about 5 Å across, with at most three further misplaced atoms or empty sites. It sought no saddle over 7 eV. r²SCAN screened the likely hops by single points, and refined the lowest routes by climbing-image elastic bands.", "on the potential": {"forms": 6, "elastic bands": 6}, "in r²SCAN": {"single points": 2, "relaxations": 1, "elastic bands": 1}}, "effective formation energy of its lowest form, eV": {"r²SCAN": 1.38, "PBEsol": 1.48, "RPBE": 1.28, "spread": "0.19 eV, or 14% of their mean size"}, "supercell": [[8.1341, 8.1341, 8.1341], [-8.1341, 8.1341, 8.1341], [8.1341, -8.1341, 8.1341]], "perfect crystal, in r²SCAN": {"Al": {"mean Bader charge": -0.55, "mean Bader volume": 21.9}, "La": {"mean Bader charge": 1.1, "mean Bader volume": 23.54}}, "forms, with energies over each method's lowest": [{"form": 1, "energy, eV": {"r²SCAN": 0.0, "PBEsol": 0.0, "RPBE": 0.0}, "in r²SCAN": {"parts": [{"part": "Al vacancy", "neighbours": {"Al": "6 at 2.92", "La": "6 at 3.36"}, "neighbours in the perfect cell": {"Al": "6 at 2.88", "La": "6 at 3.37"}, "neighbours' mean Bader charges": {"Al": -0.61, "La": 1.07}}], "structure": {"elements, in order": "Al63La32", "positions": [[1.0753, 3.0829, 3.0817], [3.0809, 1.0747, 3.0804], [3.0809, 3.0819, 17.343], [5.0846, 1.0197, 5.0846], [5.0837, 3.0339, 7.1342], [7.1236, 1.0128, 7.1234], [-1.0, 11.1678, 13.2177], [5.0932, -3.0593, 9.1511], [5.084, -1.0214, 11.1891], [7.1148, -3.0533, 11.1914], [7.1176, -1.0307, 9.148], [9.1507, 1.0165, 9.151], [9.1532, 3.0637, 11.1845], [11.1785, 1.0207, 11.1785], [3.0504, 11.1978, 17.2876], [13.2177, 1.015, 13.2173], [5.0869, -5.0806, 7.1103], [7.0877, -7.1747, 7.0869], [-1.0241, 3.0537, 13.2208], [1.0192, 5.0853, 5.0849], [1.0137, 7.1236, 7.1238], [3.0341, 5.0844, 7.1345], [11.1681, -0.9998, 13.2187], [1.0168, 1.0166, 9.1507], [1.0193, 3.0506, 11.1979], [3.0507, 1.0195, 11.1979], [3.0443, 3.0443, 9.1543], [5.0834, 5.0831, 9.149], [5.0867, 7.1101, 11.1881], [7.1102, 5.086, 11.1881], [7.0879, 7.0861, 9.0937], [5.0749, 1.0163, 13.2274], [5.0802, 3.0569, 15.2483], [7.103, 1.0136, 15.2512], [7.1123, 3.0544, 13.2179], [9.1502, 5.0927, 13.2094], [1.0136, -1.0168, 7.1035], [3.0551, -3.0505, 7.113], [3.0564, -1.0196, 5.0812], [-3.0591, 5.0931, 9.1503], [-3.0537, 7.1144, 11.1907], [-1.0217, 5.084, 11.1889], [-1.031, 7.1171, 9.1478], [1.0169, 9.1509, 9.1509], [1.0202, 11.1783, 11.1785], [3.0643, 9.1535, 11.1849], [11.1985, 3.0506, 17.2881], [1.0163, 5.0751, 13.2272], [1.0138, 7.1033, 15.2519], [3.0566, 5.0807, 15.2489], [3.0549, 7.1126, 13.2177], [5.0931, 9.1507, 13.2092], [-3.0504, 3.0547, 7.1128], [-1.017, 1.0137, 7.1037], [-1.0194, 3.0574, 5.0808], [5.0847, 5.0852, 17.2872], [5.0845, 7.1346, 19.3021], [7.1344, 5.084, 19.3021], [7.1238, 7.1235, 17.2817], [1.0151, 13.217, 13.2172], [-7.1749, 7.0857, 7.087], [-5.0807, 5.0871, 7.1099], [3.0538, -1.0241, 13.2211], [4.1191, 4.119, 4.1186], [6.0496, 6.0494, 6.0494], [8.1395, 4.0798, 8.1393], [2.0171, -2.0299, 2.0179], [8.1323, 0.0048, 12.1994], [10.1628, 2.0352, 14.2368], [4.059, -4.0618, 4.0595], [6.1078, -2.0384, 6.1077], [8.1505, -4.0741, 8.1504], [10.1629, -2.0464, 10.1628], [4.0806, 8.1397, 8.1395], [-2.0273, 2.0161, 2.0165], [4.0588, 4.059, 12.2062], [6.1077, 6.1075, 14.2296], [0.017, 0.0163, 4.0592], [2.0283, 2.029, 6.0869], [8.1389, 4.0651, 16.2667], [2.0357, -2.0317, 10.1632], [4.0653, -0.002, 8.1386], [6.1021, 2.0284, 10.1697], [0.0048, 8.1325, 12.1995], [2.0355, 10.1627, 14.2368], [-4.0616, 4.059, 4.059], [-2.0381, 6.1079, 6.1079], [4.0654, 8.139, 16.2663], [-2.0319, 2.0356, 10.1629], [-0.0017, 4.0648, 8.1389], [2.0284, 6.1025, 10.1693], [0.006, 0.0052, 12.2144], [2.0171, 2.017, 14.2384], [-4.0745, 8.1517, 8.1513], [-2.0465, 10.163, 10.1619]]}}}], "hops, with energies likewise": [{"hop": 1, "from form": 1, "to form": 1, "moves": ["Al goes 2.96 Å along about ⟨011⟩, from Al's site to Al's site"], "saddle, eV": {"r²SCAN": 0.93, "PBEsol": 0.87, "RPBE": 0.81}, "r²SCAN Vineyard prefactor from form 1, THz": 6.3}], "directions": {"in any direction": {"the hops in one period of r²SCAN's route, each in some orientation and sense": [1, 1], "limiting hop": {"r²SCAN": 1, "PBEsol": 1, "RPBE": 1}, "migration barrier, eV": {"r²SCAN": 0.93, "PBEsol": 0.87, "RPBE": 0.81, "spread": "0.11 eV, or 13% of their mean size"}, "activation energy, with its formation, eV": {"r²SCAN": 2.31, "PBEsol": 2.34, "RPBE": 2.09, "spread": "0.25 eV, or 11% of their mean size"}, "r²SCAN migration volume": 4.4, "rates": {"r²SCAN unstable mode, i THz": 3.7, "r²SCAN Vineyard prefactor from form 1, in the fixed cell, THz": 6.3, "prefactor with thermal expansion, as used, THz": 15.0, "log10 of the passages over one such saddle each way, per second, over the number of defects in the lowest form": {"100 °C": {"r²SCAN": 0.7, "PBEsol": 1.5, "RPBE": 2.2, "spread": 1.5}, "300 °C": {"r²SCAN": 5.0, "PBEsol": 5.6, "RPBE": 6.0, "spread": 1.0}, "400 °C": {"r²SCAN": 6.2, "PBEsol": 6.7, "RPBE": 7.1, "spread": 0.9}}}, "log10 of the defect's own diffusion coefficient at 300 °C, in cm²/s": {"r²SCAN": -10.1, "PBEsol": -9.5, "RPBE": -9.1}, "limiting saddle, in r²SCAN": {"moving atoms": [{"element": "Al", "off the straight line": 0.01, "neighbours": {"Al": "2 at 2.61", "La": "2 at 3.16, 1 at 3.20"}, "Bader charge": -0.48, "Bader volume": 27.1}], "structure": {"elements, in order": "Al63La32", "positions": [[1.0806, 2.0337, 2.0335], [3.2041, 0.9642, 3.103], [3.2042, 3.103, 17.2323], [5.1088, 1.0111, 5.1063], [5.0728, 3.0435, 7.1189], [7.1233, 1.0194, 7.1306], [-1.0132, 11.1858, 13.2264], [5.0684, -3.0393, 9.1416], [5.0827, -1.0204, 11.191], [7.0907, -3.0552, 11.207], [7.1087, -1.0179, 9.1531], [9.1566, 1.0097, 9.1563], [9.1567, 3.0574, 11.179], [11.1761, 1.0033, 11.1783], [3.042, 11.1978, 17.2911], [13.2169, 1.0102, 13.2216], [5.0684, -5.0746, 7.1063], [7.0907, -7.1399, 7.1222], [-1.0256, 3.0482, 13.2191], [0.9688, 5.1021, 5.1022], [1.0106, 7.1079, 7.1079], [3.0443, 5.0831, 7.1167], [11.1784, -1.0174, 13.2172], [1.0225, 1.0221, 9.1438], [1.0226, 3.0449, 11.1916], [3.042, 1.0228, 11.1979], [3.042, 3.0443, 9.1374], [5.0827, 5.0875, 9.1444], [5.0684, 7.1063, 11.1937], [7.1086, 5.085, 11.1823], [7.0906, 7.1222, 9.1283], [5.0729, 1.0235, 13.2165], [5.1088, 3.056, 15.229], [7.1209, 1.0154, 15.243], [7.1233, 3.0476, 13.2047], [9.1628, 5.0761, 13.216], [1.0287, -1.0148, 7.1251], [3.0502, -3.0499, 7.117], [3.074, -1.0382, 5.1053], [-3.0612, 5.0823, 9.1576], [-3.0254, 7.0949, 11.1901], [-1.0109, 5.0706, 11.1817], [-1.0133, 7.109, 9.1495], [1.0195, 9.1458, 9.1458], [1.0195, 11.1895, 11.1895], [3.0324, 9.1433, 11.1922], [11.1666, 3.0581, 17.2774], [1.0287, 5.0819, 13.2102], [1.0287, 7.1251, 15.2535], [3.0741, 5.1054, 15.23], [3.0502, 7.117, 13.2183], [5.0684, 9.1416, 13.229], [-3.0515, 3.0569, 7.1138], [-1.0255, 1.0189, 7.1162], [-1.0436, 3.0728, 5.0791], [5.1088, 5.1063, 17.2793], [5.0729, 7.1189, 19.3118], [7.1211, 5.0923, 19.3199], [7.1233, 7.1306, 17.2877], [1.0105, 13.2274, 13.2275], [-7.1653, 7.099, 7.0991], [-5.0899, 5.0845, 7.1181], [3.0443, -1.016, 13.2186], [4.0914, 4.0669, 4.0669], [6.0605, 6.0708, 6.0708], [8.1376, 4.0902, 8.1461], [2.014, -1.9829, 2.0295], [8.1375, -0.0231, 12.1894], [10.1657, 2.0295, 14.2297], [4.059, -4.0723, 4.0542], [6.1138, -2.0384, 6.1055], [8.1024, -4.0071, 8.0741], [10.1481, -2.0843, 10.1716], [4.0837, 8.1441, 8.1441], [-2.1234, 2.0336, 2.0335], [4.059, 4.0542, 12.196], [6.1138, 6.1055, 14.2298], [-0.0318, -0.0598, 4.1269], [2.0139, 2.0375, 6.0499], [8.1382, 4.0694, 16.2659], [2.0316, -2.0286, 10.1717], [4.0591, 0.0129, 8.1395], [6.1033, 2.0336, 10.1676], [0.0041, 8.1318, 12.2035], [2.0316, 10.1717, 14.2398], [-4.0504, 4.0571, 4.0571], [-2.0736, 6.1304, 6.1304], [4.059, 8.1394, 16.2811], [-2.0309, 2.0336, 10.1677], [0.0034, 4.0551, 8.111], [2.0316, 6.0956, 10.1637], [0.0034, 0.0119, 12.2243], [2.0138, 2.0295, 14.2855], [-4.0429, 8.1345, 8.1343], [-1.9929, 10.1676, 10.1677]]}}}}, "for reference, copper's vacancy, calculated alike": {"migration barrier, eV": {"r²SCAN": 0.81, "PBEsol": 0.82, "RPBE": 0.69}, "activation energy, with its formation, eV": {"r²SCAN": 1.96, "PBEsol": 2.07, "RPBE": 1.68}}, "run_times": ["r²SCAN relaxation of the crystal, and its stresses in each functional, in our DFT code (6 atoms): 45 s on 16 vCPUs (AMD EPYC).", "r²SCAN relaxation in our DFT code (96 atoms): 11 s on 16 vCPUs (AMD EPYC).", "r²SCAN single point, with a search for lower electronic states, in our DFT code, 3 runs (95 to 96 atoms): 13 to 20 s each on one H200.", "PBEsol single point, with a search for lower electronic states, in our DFT code, 3 runs (95 to 96 atoms): 10 s each on one H200.", "RPBE single point, with a search for lower electronic states, in our DFT code, 3 runs (95 to 96 atoms): 10 to 15 s each on one H200.", "r²SCAN vibrations in our DFT code, 4 runs (95 to 96 atoms): 12 to 140 s each on one H200.", "search for forms and paths on a learned potential (95 atoms): 165 s on 16 vCPUs (AMD EPYC).", "r²SCAN single points on proposed structures in our DFT code (95 atoms): 13 s on one H200.", "r²SCAN relaxation in our DFT code (95 atoms): 7 s on one H200.", "r²SCAN climbing-image elastic band in our DFT code (95 atoms): 16 s on one H200."]}